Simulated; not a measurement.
{"material": "I4/mmm Bi₂O₂Se(101) on Fm-3m Na₂Se(110)", "family": "junctions of semiconductors and insulators", "design": {"substrate": "Na2Se", "film": "Bi2O2Se", "fit": 1}, "method": "One abrupt interface between two stoichiometric slabs in vacuum, at 0 K, with the film strained to the substrate. Indices are on the axes of each space group's standard setting. Each crystal was relaxed beforehand in r²SCAN+rVV10 in VASP. The learned potential PET-MAD ranked its faces and endings, and with D3 chose the arrangement, and but for magnetic metals and some other magnets set the film's thinning and inner displacements and each slab's far face, which DFT holds as they are. r²SCAN+rVV10 in our DFT code (PAW, 480 eV, dipole correction) relaxed up to 6 Å on each side of the interface, and the same atoms of each slab alone, for up to three pairs of endings. The values are those of the pair with the highest work of separation less the cost of its two cuts, which is the potential's less what the bare slabs gain in DFT. Band edges are those of the unstrained bulk crystals in HSE06, plus any spin–orbit shift, lined up by the atoms' potentials in each slab's middle, and followed to the interface along any field there. The spin–orbit shifts of Bi₂O₂Se are HSE06's own, on that build. They're how far the whole zone's edges move, against the mean potential, when the coupling is turned on. The spin–orbit shifts of Na₂Se are from r²SCAN in VASP.", "check_against_measurements": {"summary": "The valence offsets were compared with published measurements on 103 pairs, whatever face was measured, and the conduction offsets on 40, many of them derived from measured gaps. They were 0.91 and 0.93 eV off (root mean square). Half of the valence offsets were within 0.38 eV, but 19 missed by over 1 eV, and the worst by 3.9 eV. Sorted afterwards, those with a face that is said to be made neutral by a partly filled plane, or with a warning of a field, did no better than predicting no change, and those with a gap of over 6 eV were about 1.2 eV off. The work and the dipole are unchecked. About a fifth of the library was added after this comparison: most of its magnets, ordered alloys and semimetals, every crystal of over 24 atoms, and those with Pr, Nd or a noble gas.", "properties": {"valence offset": {"bar": "missed, with a mean error in a change of 0.92 eV, against a bar of 0.35 and 1.76 for predicting no change", "least_change_taken_as_resolved": "0.95 eV"}, "conduction offset": {"bar": "missed, with a mean error in a change of 0.70 eV, against a bar of 0.35 and 1.42 for predicting no change", "least_change_taken_as_resolved": "0.95 eV"}}}, "known_limit": "Our DFT code often warns that a k-mesh, which is shifted off Γ, lacks the crystal's symmetry. For 107 bulk crystals with that warning, the HSE06 gaps were within 0.1 eV of VASP's. Its effect on the slabs is untested.", "warnings": ["Nothing tests how far the two crystals would react in time, or whether this interface could be grown. Other faces, endings or oxygen contents can give very different values."], "caution": "Some of these results are doubtful; see the notes after them.", "substrate": {"formula": "Na2Se", "space_group": "Fm-3m", "lattice_lengths_A": [6.736, 6.736, 6.736], "face": "(110)", "cells_in_the_ending": 1, "outer_planes_before_relaxing": "Na₂Se, Na₂Se at 2.4 Å", "on_the_relaxed_bare_face": "each element's outermost atom lies at a depth of 0.0 Å for Se and 0.0 Å for Na", "hse06_gap_eV": 2.95, "r2scan_rvv10_gap_without_spin_orbit_coupling_eV": 2.66, "spin_orbit_coupling_included": true, "bare_ionisation_energy_eV": 5.27, "bare_electron_affinity_eV": 2.33}, "film": {"formula": "Bi2O2Se", "space_group": "I4/mmm", "lattice_lengths_A": [3.884, 3.884, 12.224], "face": "(101)", "cells_in_the_ending": 1, "outer_planes_before_relaxing": "Bi, O at 0.4 Å, Se at 1.3 Å, O at 2.2 Å", "on_the_relaxed_bare_face": "each element's outermost atom lies at a depth of 0.0 Å for Bi, 0.2 Å for O and 1.1 Å for Se", "note": "The lattice lengths are the unstrained crystal's, and the bare levels the strained film's.", "hse06_gap_eV": 0.86, "r2scan_rvv10_gap_without_spin_orbit_coupling_eV": 0.85, "spin_orbit_coupling_included": true, "bare_ionisation_energy_eV": 4.76, "bare_electron_affinity_eV": 3.9}, "fit": "5 cells of Bi₂O₂Se(101) on 4 of Na₂Se(110), with [1-1-1] along [001], in 128.3 Å² and 246 atoms; the film is strained by +4.6% and −1.5% in the plane and −1.2% along its normal", "values": {"valence_offset_eV": -0.23, "conduction_offset_eV": -2.32, "work_of_separation_J_per_m2": 0.53, "shortest_distance_across_A": 2.22, "interface_dipole_eV": -0.74, "alignment": "staggered (type II), with the lower conduction edge in Bi₂O₂Se and the higher valence edge in Na₂Se"}, "standard_errors": {}, "definitions": {"valence_offset_eV": "The film's valence edge less the substrate's.", "conduction_offset_eV": "The film's conduction edge less the substrate's.", "work_of_separation_J_per_m2": "The energy to part the interface into two relaxed slabs, with the film still strained.", "shortest_distance_across_A": "The shortest distance between an atom of the substrate and one of the film.", "interface_dipole_eV": "How far joining raises the film's levels against the substrate's, from where a common vacuum level puts them."}, "search": ["the learned potential PET-MAD, with D3's dispersion, relaxed 32 placings, and has a work of separation of 0.62 J/m² for this one", "Na₂Se ends, before relaxing and in one cell of its face, in Na₂Se, Na₂Se at 2.4 Å", "Bi₂O₂Se ends, before relaxing and in one cell of its face, in Bi, O at 0.4 Å, Se at 1.3 Å, O at 2.2 Å"], "other_endings": [], "bonding": "shortest distance across 2.22 Å (O–Na, the film's atom first); contacts within 1.17 times their covalent radii and 0.7 Å of both atoms' shortest: O–Na 3.1 per nm² at 2.22–2.34 Å, Bi–Se 2.3 per nm² at 2.79–2.95 Å, Se–Na 2.3 per nm² at 2.93–3.08 Å, Bi–Na 2.3 per nm² at 3.45–3.49 Å", "structure": {"cell_A": [[0.0, 6.736, 0.0], [-19.051, 0.0, 0.0], [0.0, 0.0, 53.76]], "symbols": "Na Na Se Na Na Se Na Na Se Na Na Se Na Na Se Na Na Se Na Na Se Na Na Se Na Na Se Na Na Se Na Na Se Na Na Se Na Na Se Na Na Se Na Na Se Na Na Se Na Na Se Na Na Se Na Na Se Na Na Se Na Na Se Na Na Se Na Na Se Na Na Se Na Na Se Na Na Se Na Na Se Na Na Se Na Na Se Na Na Se Na Na Se Na Na Se Bi O Se O Bi Bi O Se O Bi Bi O Se O Bi Bi O Se O Bi Bi O Se O Bi Bi O Se O Bi Bi O Se O Bi Bi O Se O Bi Bi O Se O Bi Bi O Se O Bi Bi O Se O Bi Bi O Se O Bi Bi O Se O Bi Bi O Se O Bi Bi O Se O Bi Bi O Se O Bi Bi O Se O Bi Bi O Se O Bi Bi O Se O Bi Bi O Se O Bi Bi O Se O Bi Bi O Se O Bi Bi O Se O Bi Bi O Se O Bi Bi O Se O Bi Bi O Se O Bi Bi O Se O Bi Bi O Se O Bi Bi O Se O Bi Bi O Se O Bi", "substrate_atoms": 96, "positions_from_the_learned_potential_A": [[-14.28, 4.9, 7.06], [-14.28, 1.82, 7.05], [-11.9, 3.36, 7.06], [-11.91, 1.7, 9.38], [-11.91, 5.04, 9.38], [-14.29, 0.0, 9.3], [-14.29, 5.05, 11.75], [-14.29, 1.68, 11.75], [-11.91, 3.37, 11.75], [-11.91, 1.68, 14.13], [-11.91, 5.05, 14.13], [-14.29, 0.0, 14.13], [-14.29, 5.05, 16.51], [-14.29, 1.68, 16.51], [-11.91, 3.37, 16.51], [-11.91, 1.68, 18.89], [-11.91, 5.05, 18.89], [-14.29, 0.0, 18.89], [-14.33, 5.13, 21.43], [-14.28, 1.84, 21.11], [-11.9, 3.44, 21.28], [-11.9, 1.64, 23.35], [-12.52, 5.31, 24.82], [-14.37, 0.34, 23.61], [-9.52, 4.9, 7.06], [-9.52, 1.82, 7.05], [-7.14, 3.36, 7.06], [-7.14, 1.7, 9.38], [-7.15, 5.04, 9.38], [-9.53, 0.0, 9.3], [-9.53, 5.05, 11.75], [-9.53, 1.68, 11.75], [-7.14, 3.37, 11.75], [-7.14, 1.68, 14.13], [-7.14, 5.05, 14.13], [-9.53, 0.0, 14.13], [-9.53, 5.05, 16.51], [-9.53, 1.68, 16.51], [-7.14, 3.37, 16.51], [-7.14, 1.68, 18.89], [-7.14, 5.05, 18.89], [-9.53, 0.0, 18.89], [-9.5, 5.02, 21.29], [-9.53, 1.73, 21.17], [-7.19, 3.28, 21.31], [-7.04, 1.61, 23.65], [-9.07, 4.17, 24.96], [-9.62, 0.02, 23.52], [-4.76, 4.9, 7.06], [-4.76, 1.82, 7.05], [-2.38, 3.36, 7.06], [-2.38, 1.7, 9.38], [-2.38, 5.04, 9.38], [-4.76, 0.0, 9.3], [-4.76, 5.05, 11.75], [-4.76, 1.68, 11.75], [-2.38, 3.37, 11.75], [-2.38, 1.68, 14.13], [-2.38, 5.05, 14.13], [-4.76, 0.0, 14.13], [-4.76, 5.05, 16.51], [-4.76, 1.68, 16.51], [-2.38, 3.37, 16.51], [-2.38, 1.68, 18.89], [-2.38, 5.05, 18.89], [-4.76, 0.0, 18.89], [-4.97, 5.01, 21.35], [-4.67, 1.74, 21.28], [-2.41, 3.43, 21.2], [-2.15, 1.33, 24.93], [-2.28, 5.52, 22.93], [-4.62, 0.05, 23.64], [-19.05, 4.9, 7.06], [-19.05, 1.82, 7.05], [-16.66, 3.36, 7.06], [-16.67, 1.7, 9.38], [-16.67, 5.04, 9.38], [-0.0, 0.0, 9.3], [0.0, 5.05, 11.75], [0.0, 1.68, 11.75], [-16.67, 3.37, 11.75], [-16.67, 1.68, 14.13], [-16.67, 5.05, 14.13], [0.0, 0.0, 14.13], [0.0, 5.05, 16.51], [0.0, 1.68, 16.51], [-16.67, 3.37, 16.51], [-16.67, 1.68, 18.89], [-16.67, 5.05, 18.89], [0.0, 0.0, 18.89], [-18.81, 5.1, 21.32], [-0.14, 1.76, 21.26], [-16.63, 3.39, 21.15], [-16.77, 1.7, 23.24], [-16.78, 6.19, 25.2], [-19.01, 0.09, 23.61], [-18.83, 0.42, 46.71], [-1.06, 2.14, 46.52], [-17.14, 4.43, 45.63], [-18.34, 1.15, 44.74], [-0.87, 2.92, 44.52], [-0.04, 6.25, 43.17], [-1.34, 1.32, 42.89], [-17.64, 3.47, 41.97], [-18.68, 0.2, 41.05], [-1.12, 1.95, 40.68], [-0.24, 5.24, 39.61], [-1.71, 0.25, 39.24], [-17.99, 2.36, 38.31], [-19.03, 5.82, 37.39], [-1.47, 0.84, 37.02], [-0.58, 4.13, 35.95], [-17.3, 4.53, 35.58], [-18.34, 1.24, 34.66], [-0.33, 4.71, 33.73], [-1.82, 6.46, 33.37], [-0.93, 3.02, 32.29], [-17.65, 3.42, 31.92], [-18.68, 0.13, 31.01], [-0.7, 3.65, 30.11], [-17.37, 4.13, 29.8], [-1.28, 2.07, 28.58], [-18.06, 2.41, 28.28], [-0.02, 5.74, 27.42], [-1.13, 2.72, 26.45], [-17.71, 3.09, 26.29], [-3.59, 1.77, 46.71], [-4.87, 3.49, 46.52], [-1.9, 5.78, 45.63], [-3.1, 2.49, 44.74], [-4.68, 4.27, 44.52], [-3.85, 0.86, 43.17], [-5.15, 2.66, 42.89], [-2.4, 4.82, 41.97], [-3.44, 1.55, 41.05], [-4.93, 3.29, 40.68], [-4.05, 6.59, 39.61], [-5.52, 1.6, 39.24], [-2.75, 3.7, 38.31], [-3.79, 0.43, 37.39], [-5.28, 2.18, 37.02], [-4.39, 5.48, 35.95], [-2.06, 5.87, 35.58], [-3.1, 2.59, 34.66], [-4.14, 6.06, 33.73], [-5.63, 1.07, 33.37], [-4.74, 4.37, 32.29], [-2.41, 4.76, 31.92], [-3.42, 1.48, 31.02], [-4.48, 5.01, 30.1], [-2.12, 5.48, 29.83], [-5.1, 3.45, 28.45], [-2.75, 3.82, 28.3], [-3.75, 0.44, 27.4], [-4.66, 4.19, 26.44], [-2.3, 4.6, 26.32], [-7.4, 3.12, 46.71], [-8.68, 4.83, 46.52], [-5.71, 0.39, 45.63], [-6.91, 3.84, 44.74], [-8.49, 5.62, 44.52], [-7.66, 2.2, 43.17], [-8.96, 4.01, 42.89], [-6.21, 6.16, 41.97], [-7.25, 2.89, 41.05], [-8.74, 4.64, 40.68], [-7.86, 1.2, 39.61], [-9.33, 2.95, 39.24], [-6.56, 5.05, 38.31], [-7.6, 1.78, 37.39], [-9.09, 3.53, 37.02], [-8.2, 0.09, 35.95], [-5.87, 0.49, 35.58], [-6.91, 3.94, 34.66], [-7.95, 0.67, 33.73], [-9.44, 2.42, 33.37], [-8.55, 5.72, 32.29], [-6.22, 6.11, 31.92], [-7.26, 2.84, 30.99], [-8.28, 6.39, 30.07], [-5.91, 0.03, 29.8], [-8.76, 4.79, 28.48], [-6.52, 5.15, 28.33], [-7.48, 2.21, 26.66], [-8.57, 5.65, 26.54], [-5.81, 6.01, 26.05], [-11.21, 4.46, 46.71], [-12.49, 6.18, 46.52], [-9.52, 1.74, 45.63], [-10.72, 5.19, 44.74], [-12.3, 0.23, 44.52], [-11.47, 3.55, 43.17], [-12.77, 5.36, 42.89], [-10.02, 0.77, 41.97], [-11.06, 4.24, 41.05], [-12.55, 5.99, 40.68], [-11.67, 2.55, 39.61], [-13.14, 4.29, 39.24], [-10.37, 6.4, 38.31], [-11.41, 3.13, 37.39], [-12.9, 4.88, 37.02], [-12.02, 1.44, 35.95], [-9.68, 1.83, 35.58], [-10.72, 5.29, 34.66], [-11.76, 2.02, 33.73], [-13.25, 3.76, 33.37], [-12.36, 0.33, 32.29], [-10.03, 0.72, 31.92], [-11.1, 4.16, 30.99], [-12.1, 1.0, 30.08], [-9.8, 1.41, 29.84], [-12.54, 6.02, 28.43], [-10.37, 6.49, 28.39], [-11.55, 3.46, 26.88], [-12.46, 0.14, 26.46], [-9.78, 0.67, 26.25], [-15.02, 5.81, 46.71], [-16.3, 0.79, 46.52], [-13.33, 3.09, 45.63], [-14.53, 6.54, 44.74], [-16.11, 1.58, 44.52], [-15.28, 4.9, 43.17], [-16.58, 6.7, 42.89], [-13.83, 2.12, 41.97], [-14.87, 5.59, 41.05], [-16.36, 0.6, 40.68], [-15.48, 3.9, 39.61], [-16.95, 5.64, 39.24], [-14.18, 1.01, 38.31], [-15.22, 4.47, 37.39], [-16.71, 6.22, 37.02], [-15.83, 2.79, 35.95], [-13.49, 3.18, 35.58], [-14.53, 6.63, 34.66], [-15.57, 3.36, 33.73], [-17.06, 5.11, 33.37], [-16.17, 1.67, 32.29], [-13.84, 2.07, 31.92], [-14.92, 5.53, 30.98], [-15.92, 2.31, 30.08], [-13.59, 2.72, 29.8], [-16.44, 0.65, 28.57], [-14.24, 1.08, 28.29], [-15.48, 4.51, 27.2], [-16.34, 1.34, 26.45], [-13.92, 1.73, 26.18]], "relaxed_positions_A": [[-14.28, 4.9, 7.06], [-14.28, 1.82, 7.05], [-11.9, 3.36, 7.06], [-11.91, 1.7, 9.38], [-11.91, 5.04, 9.38], [-14.29, 0.0, 9.3], [-14.29, 5.05, 11.75], [-14.29, 1.68, 11.75], [-11.91, 3.37, 11.75], [-11.91, 1.68, 14.13], [-11.91, 5.05, 14.13], [-14.29, 0.0, 14.13], [-14.29, 5.05, 16.51], [-14.29, 1.68, 16.51], [-11.91, 3.37, 16.51], [-11.91, 1.68, 18.89], [-11.91, 5.05, 18.89], [-14.29, 0.0, 18.89], [-14.34, 5.14, 21.42], [-14.27, 1.84, 21.11], [-11.9, 3.46, 21.3], [-11.89, 1.65, 23.37], [-12.48, 5.3, 24.79], [-14.36, 0.33, 23.64], [-9.52, 4.9, 7.06], [-9.52, 1.82, 7.05], [-7.14, 3.36, 7.06], [-7.14, 1.7, 9.38], [-7.15, 5.04, 9.38], [-9.53, 0.0, 9.3], [-9.53, 5.05, 11.75], [-9.53, 1.68, 11.75], [-7.14, 3.37, 11.75], [-7.14, 1.68, 14.13], [-7.14, 5.05, 14.13], [-9.53, 0.0, 14.13], [-9.53, 5.05, 16.51], [-9.53, 1.68, 16.51], [-7.14, 3.37, 16.51], [-7.14, 1.68, 18.89], [-7.14, 5.05, 18.89], [-9.53, 0.0, 18.89], [-9.5, 5.04, 21.29], [-9.54, 1.74, 21.16], [-7.2, 3.3, 21.33], [-7.03, 1.61, 23.65], [-8.99, 4.2, 24.93], [-9.6, 0.04, 23.56], [-4.76, 4.9, 7.06], [-4.76, 1.82, 7.05], [-2.38, 3.36, 7.06], [-2.38, 1.7, 9.38], [-2.38, 5.04, 9.38], [-4.76, 0.0, 9.3], [-4.76, 5.05, 11.75], [-4.76, 1.68, 11.75], [-2.38, 3.37, 11.75], [-2.38, 1.68, 14.13], [-2.38, 5.05, 14.13], [-4.76, 0.0, 14.13], [-4.76, 5.05, 16.51], [-4.76, 1.68, 16.51], [-2.38, 3.37, 16.51], [-2.38, 1.68, 18.89], [-2.38, 5.05, 18.89], [-4.76, 0.0, 18.89], [-4.96, 5.01, 21.34], [-4.69, 1.74, 21.27], [-2.41, 3.43, 21.23], [-2.19, 1.45, 24.85], [-2.28, 5.5, 22.98], [-4.64, 0.04, 23.64], [-19.05, 4.9, 7.06], [-19.05, 1.82, 7.05], [-16.66, 3.36, 7.06], [-16.67, 1.7, 9.38], [-16.67, 5.04, 9.38], [-0.0, 0.0, 9.3], [0.0, 5.05, 11.75], [0.0, 1.68, 11.75], [-16.67, 3.37, 11.75], [-16.67, 1.68, 14.13], [-16.67, 5.05, 14.13], [0.0, 0.0, 14.13], [0.0, 5.05, 16.51], [0.0, 1.68, 16.51], [-16.67, 3.37, 16.51], [-16.67, 1.68, 18.89], [-16.67, 5.05, 18.89], [0.0, 0.0, 18.89], [-18.82, 5.11, 21.33], [-0.13, 1.75, 21.27], [-16.64, 3.4, 21.17], [-16.76, 1.69, 23.25], [-16.76, 6.18, 25.23], [-19.02, 0.1, 23.65], [-18.82, 0.41, 46.72], [-1.05, 2.13, 46.53], [-17.13, 4.42, 45.64], [-18.33, 1.13, 44.75], [-0.87, 2.91, 44.52], [-0.03, 6.23, 43.18], [-1.34, 1.3, 42.9], [-17.63, 3.46, 41.98], [-18.68, 0.19, 41.06], [-1.11, 1.93, 40.69], [-0.23, 5.23, 39.62], [-1.7, 0.24, 39.25], [-17.98, 2.34, 38.32], [-19.03, 5.81, 37.4], [-1.46, 0.82, 37.03], [-0.58, 4.12, 35.96], [-17.29, 4.51, 35.59], [-18.33, 1.23, 34.66], [-0.32, 4.7, 33.74], [-1.81, 6.45, 33.38], [-0.93, 3.01, 32.3], [-17.64, 3.4, 31.93], [-18.68, 0.12, 31.05], [-0.69, 3.64, 30.12], [-17.36, 4.12, 29.81], [-1.27, 2.08, 28.57], [-18.06, 2.4, 28.3], [0.01, 5.71, 27.45], [-1.1, 2.73, 26.47], [-17.74, 3.07, 26.3], [-3.58, 1.76, 46.72], [-4.86, 3.47, 46.53], [-1.89, 5.77, 45.64], [-3.09, 2.48, 44.75], [-4.68, 4.26, 44.52], [-3.84, 0.84, 43.18], [-5.15, 2.65, 42.9], [-2.39, 4.8, 41.98], [-3.44, 1.53, 41.06], [-4.92, 3.28, 40.69], [-4.04, 6.58, 39.62], [-5.51, 1.59, 39.25], [-2.74, 3.69, 38.32], [-3.79, 0.42, 37.4], [-5.27, 2.17, 37.03], [-4.39, 5.47, 35.96], [-2.05, 5.86, 35.59], [-3.09, 2.58, 34.66], [-4.13, 6.04, 33.74], [-5.62, 1.06, 33.38], [-4.74, 4.36, 32.3], [-2.4, 4.75, 31.93], [-3.42, 1.47, 31.06], [-4.47, 5.0, 30.11], [-2.1, 5.47, 29.85], [-5.08, 3.46, 28.44], [-2.73, 3.82, 28.3], [-3.71, 0.42, 27.38], [-4.64, 4.2, 26.45], [-2.29, 4.65, 26.33], [-7.39, 3.1, 46.72], [-8.67, 4.82, 46.53], [-5.7, 0.38, 45.64], [-6.9, 3.83, 44.75], [-8.49, 5.61, 44.52], [-7.65, 2.19, 43.18], [-8.96, 4.0, 42.9], [-6.2, 6.15, 41.98], [-7.25, 2.88, 41.06], [-8.73, 4.63, 40.69], [-7.85, 1.19, 39.62], [-9.32, 2.93, 39.25], [-6.55, 5.04, 38.32], [-7.6, 1.77, 37.4], [-9.08, 3.52, 37.03], [-8.2, 0.08, 35.96], [-5.86, 0.47, 35.59], [-6.9, 3.93, 34.66], [-7.94, 0.66, 33.74], [-9.43, 2.4, 33.38], [-8.55, 5.7, 32.3], [-6.21, 6.1, 31.93], [-7.26, 2.82, 31.03], [-8.27, 6.38, 30.08], [-5.9, 0.01, 29.82], [-8.77, 4.77, 28.49], [-6.52, 5.13, 28.36], [-7.44, 2.18, 26.65], [-8.57, 5.64, 26.56], [-5.81, 6.01, 26.05], [-11.2, 4.45, 46.72], [-12.48, 6.17, 46.53], [-9.51, 1.73, 45.64], [-10.71, 5.18, 44.75], [-12.3, 0.22, 44.52], [-11.46, 3.54, 43.18], [-12.77, 5.34, 42.9], [-10.01, 0.76, 41.98], [-11.06, 4.23, 41.06], [-12.54, 5.98, 40.69], [-11.66, 2.54, 39.62], [-13.13, 4.28, 39.25], [-10.36, 6.38, 38.32], [-11.41, 3.11, 37.4], [-12.89, 4.86, 37.03], [-12.01, 1.43, 35.96], [-9.67, 1.82, 35.59], [-10.71, 5.27, 34.66], [-11.76, 2.0, 33.74], [-13.24, 3.75, 33.38], [-12.36, 0.31, 32.3], [-10.02, 0.71, 31.93], [-11.08, 4.14, 31.03], [-12.1, 0.98, 30.1], [-9.81, 1.38, 29.85], [-12.55, 5.99, 28.42], [-10.38, 6.45, 28.42], [-11.51, 3.46, 26.86], [-12.47, 0.12, 26.47], [-9.77, 0.67, 26.27], [-15.01, 5.8, 46.72], [-16.29, 0.78, 46.53], [-13.32, 3.07, 45.64], [-14.52, 6.52, 44.75], [-16.11, 1.56, 44.52], [-15.27, 4.89, 43.18], [-16.58, 6.69, 42.9], [-13.82, 2.11, 41.98], [-14.87, 5.57, 41.06], [-16.35, 0.59, 40.69], [-15.47, 3.88, 39.62], [-16.94, 5.63, 39.25], [-14.17, 1.0, 38.32], [-15.22, 4.46, 37.4], [-16.7, 6.21, 37.03], [-15.82, 2.77, 35.96], [-13.48, 3.17, 35.59], [-14.52, 6.62, 34.66], [-15.57, 3.35, 33.74], [-17.05, 5.1, 33.38], [-16.17, 1.66, 32.3], [-13.83, 2.06, 31.93], [-14.91, 5.5, 31.03], [-15.91, 2.3, 30.1], [-13.59, 2.7, 29.81], [-16.42, 0.64, 28.57], [-14.23, 1.05, 28.31], [-15.46, 4.5, 27.26], [-16.33, 1.33, 26.47], [-13.92, 1.73, 26.19]], "largest_force_eV_per_A": 0.055}, "notes_on_the_results": {"warnings": ["The joined cell has rearranged, moving an atom of Na in Na₂Se by 2.4 Å, and another search could end elsewhere.", "The crystals have begun to react or mix, and the values include that. These atoms have lost at least half of their shortest bonds to their own crystal, and are bonded to the other: 1 Na of Na₂Se (from Se to O).", "The comparison with measurements had no search of the whole zone, and took every spin–orbit shift from r²SCAN, so it doesn't test how the edges of Bi₂O₂Se are found here."]}, "run_times": ["structure search with the learned potential PET-MAD and D3 (246 atoms): 542 s on 16 vCPUs (AMD EPYC).", "r²SCAN+rVV10 potentials and edges of a bulk crystal in our DFT code, 2 runs (3 to 5 atoms): 4 to 5 s each on 16 vCPUs (AMD EPYC).", "HSE06 band edges of a bulk crystal in our DFT code, 2 runs (3 to 5 atoms): 5 to 6 s each on 16 vCPUs (AMD EPYC).", "r²SCAN+rVV10 relaxation of a slab in our DFT code (246 atoms): 1,113 s on 60 vCPUs (Intel Xeon).", "r²SCAN+rVV10 single point of a slab in our DFT code (246 atoms): 358 s on 60 vCPUs (Intel Xeon).", "r²SCAN+rVV10 relaxation of a slab in our DFT code, 2 runs (96 to 150 atoms): 356 to 474 s each on 16 vCPUs (Intel Xeon).", "r²SCAN+rVV10 single point of a slab in our DFT code, 2 runs (96 to 150 atoms): 188 to 213 s each on 16 vCPUs (Intel Xeon).", "HSE06 band edges of Na₂Se, at listed points and over the zone, in our DFT code (3 atoms): 10 s on 16 vCPUs (AMD EPYC).", "HSE06 band edges of Bi₂O₂Se, at listed points and over the zone, in our DFT code (5 atoms): 14 s on 16 vCPUs (AMD EPYC).", "HSE06 band edges of Bi₂O₂Se over the zone, without and with spin–orbit coupling, each started from r²SCAN, in our DFT code (5 atoms): 34 s on 16 vCPUs (Intel Xeon)."]}